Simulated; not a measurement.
{"property": "nucleation of a metal on a surface: a small cluster, flat against heaped", "metal": "Sb", "atoms": 5, "substrate": "Ir(111)", "series": ["Sb clusters on Ir(111), by the number of atoms", "Clusters of 5 atoms on Ir(111), by the metal", "Clusters of 5 Sb atoms, by the substrate"], "slab": "The slab was cut from the bulk crystal, and its lowest 32 atoms are held. Its cell has 64 atoms.", "method": "Plane-wave PAW DFT, with a dipole correction, a 3×3 k-mesh and 0.15 eV of Gaussian smearing, from which the energies are extrapolated to none. r²SCAN+rVV10 (cutoff 570 eV) chose the structures. RPBE (420 eV) and PBEsol (420 eV) relaxed those again wherever they give a value, with no wider search. Each of these has its own lattice constant. In the DFT code each final energy had a search for lower electronic states with collinear spins, which doesn't try every magnetic order. There is no spin–orbit, zero-point or thermal term, and no vibrations were calculated. The free atom is in each method's lowest state, which needn't be the real atom's.", "search": "The learned potentials PET-MAD-S v1.6.0 and PET-OMat-S v1.0.0 (with D3) relaxed 200 random, grown and altered starts, and any that split or came within 4.3 Å of its periodic image was dropped. r²SCAN+rVV10 at 450 eV on a 2×2 k-mesh shifted off Γ began to relax 14 of their low structures, and went on with 7, of which 4 had the full settings. A potential also chose some of the relaxations' steps, but every structure here ends on DFT's own forces (at most 0.06 eV/Å, or 0.08 in the other relaxed methods).", "definitions": "A cluster is heaped if an atom sits on top of others, or stands over 1.2 Å above one and clearly further from the slab, so an upright one counts. Any other is called flat, and can be tilted, puckered or even three-dimensional. Either may be a saddle. One under which a bond of the slab has parted counts apart, as reacted. Reactions, alloying and defects weren't searched for. But for their difference, the energies are of the lower of flat and heaped, and a positive binding is a gain.", "known_errors": "This method missed our own marks against measurements. In r²SCAN+rVV10, dimers' binding on metals had a median error of 47% (0.09 eV; always guessing the measured median gives 34%), too strong in 6 of 14, with the right sign in 10 of 11 changes over 0.1 eV. Lone atoms' binding, nearly all on metals, had a median error of 26% (0.53 eV; always guessing the measured median gives 15%), too strong in 21 of 26, with the right sign in 48 of 62 changes over 0.1 eV. Whether the flat cluster of six is the lower gave the observed wetting in 50 of 59 pairs, and wrongly said 'wets' in 9 and 'does not wet' in 0, while guessing that metals alone are wetted gets 50. No nitride, silica or passivated face was among these. A search of twice the effort from another seed, on 25 random pairs of this sort, ended over 0.1 eV lower for 8 of 129 structures and as much higher for 1 (by at most 1.2 eV, or 11% of that one's binding against free atoms). It found 6 forms that the first hadn't, and missed 3. With a denser mesh (and a metal one layer thicker) or a wider sheet, the binding per atom of 12 clusters of four against free atoms moved by at most 0.09 eV (2%). Heaped less flat moved by at most 0.11 eV (10% of its mean size), but for one case whose new search missed the lowest heap, by 2.0 eV.", "doubts": ["Some of these results are doubtful; see the notes after them."], "energies_eV": {"heaped less flat, for the whole cluster (positive if flat is lower)": {"r²SCAN+rVV10": 3.38, "RPBE": 2.87, "PBEsol": 3.25}, "binding per atom, against lone adatoms": {"r²SCAN+rVV10": -0.16, "RPBE": -0.18, "PBEsol": -0.15}, "binding of the last atom, against a lone adatom": {"r²SCAN+rVV10": -0.27, "RPBE": -0.32, "PBEsol": -0.26}, "binding per atom, against free atoms": {"r²SCAN+rVV10": 4.65, "RPBE": 3.8, "PBEsol": 4.82}, "binding against two clusters, of 3 and 2 atoms": {"r²SCAN+rVV10": -0.48, "RPBE": -0.55, "PBEsol": -0.45}}, "agreement_on_the_sign": {"heaped less flat, for the whole cluster (positive if flat is lower)": "all 3 methods agree", "binding per atom, against lone adatoms": "all 3 methods agree"}, "structures_in_r²SCAN+rVV10": {"surface_cell_ang": [[10.84, 0.0], [5.42, 9.39]], "flat": {"shape": "planar", "raised_atoms": 0, "distances_between_neighbours_ang": [3.2, 3.39, 3.4, 3.43], "each_atom's_nearest_in_the_slab_ang": ["Ir 2.57, Ir 2.65, Ir 2.68", "Ir 2.58, Ir 2.61, Ir 2.74", "Ir 2.58, Ir 2.60, Ir 2.70", "Ir 2.56, Ir 2.67, Ir 2.70", "Ir 2.57, Ir 2.66, Ir 2.67"], "heights_over_the_clean_slab's_highest_atom_but_H_ang": [2.18, 2.16, 2.15, 2.19, 2.19], "largest_move_of_a_slab_atom_but_H_ang": 0.16, "bader_charge_e": 2.5, "atoms'_Hirshfeld_moments_muB": [0.0, 0.0, 0.0, 0.0, 0.0], "moment_of_the_cell_muB": 0.0, "work_function_eV": 4.4, "binding_within_the_cluster_lifted_off_and_frozen_eV": 4.52, "binding_of_that_frozen_cluster_to_the_slab_eV": 18.73, "distance_to_its_periodic_image_ang": 5.0, "atoms_from_its_middle_ang": ["Sb -2.04 1.82 0.00", "Sb 2.24 -0.38 -0.01", "Sb 1.01 3.40 -0.02", "Sb 0.87 -3.27 0.02", "Sb -2.07 -1.57 0.01"], "nearest_slab_atoms_ang": ["Ir 0.82 -4.64 -2.15", "Ir -3.29 2.48 -2.15", "Ir -3.30 -2.25 -2.15", "Ir 3.59 0.14 -2.14", "Ir 0.81 4.86 -2.14", "Ir 2.22 2.47 -2.13", "Ir 0.82 0.12 -2.14", "Ir -0.52 2.48 -2.06", "Ir -0.54 -2.25 -2.05", "Ir -1.90 0.11 -2.05", "Ir 2.23 -2.23 -2.03"]}, "heaped": {"shape": "three-dimensional", "raised_atoms": 1, "distances_between_neighbours_ang": [2.74, 2.8, 3.45, 3.45, 3.53], "each_atom's_nearest_in_the_slab_ang": ["Ir 2.62, Ir 2.62, Ir 2.66", "Ir 2.58, Ir 2.58, Ir 2.76", "Ir 2.60, Ir 2.60, Ir 2.76", "Ir 2.58, Ir 2.58, Ir 2.76", "Ir 4.19"], "heights_over_the_clean_slab's_highest_atom_but_H_ang": [2.23, 2.14, 2.15, 2.14, 4.32], "largest_move_of_a_slab_atom_but_H_ang": 0.14, "bader_charge_e": 1.89, "atoms'_Hirshfeld_moments_muB": [0.0, 0.0, 0.0, 0.0, 0.0], "moment_of_the_cell_muB": 0.0, "work_function_eV": 4.55, "binding_within_the_cluster_lifted_off_and_frozen_eV": 5.75, "binding_of_that_frozen_cluster_to_the_slab_eV": 14.12, "distance_to_its_periodic_image_ang": 4.8, "atoms_from_its_middle_ang": ["Sb 0.34 0.19 -0.37", "Sb 3.29 -1.58 -0.46", "Sb -2.72 -1.57 -0.44", "Sb 0.28 3.64 -0.46", "Sb -1.19 -0.68 1.73"], "nearest_slab_atoms_ang": ["Ir 2.97 -3.03 -2.56", "Ir -1.14 4.08 -2.56", "Ir 4.38 -0.57 -2.56", "Ir 1.70 4.08 -2.56", "Ir -3.83 -0.57 -2.57", "Ir -2.41 -3.03 -2.57", "Ir 0.27 1.76 -2.47", "Ir 1.66 -0.65 -2.47", "Ir -1.09 -0.63 -2.46"]}}, "lone_adatom": {"binding_against_the_free_atom_eV": {"r²SCAN+rVV10": 4.82, "RPBE": 3.98, "PBEsol": 4.97}, "in_r²SCAN+rVV10": {"each_atom's_nearest_in_the_slab_ang": ["Ir 2.61, Ir 2.61, Ir 2.61"], "heights_over_the_clean_slab's_highest_atom_but_H_ang": [2.12], "largest_move_of_a_slab_atom_but_H_ang": 0.08, "bader_charge_e": 0.59, "atoms'_Hirshfeld_moments_muB": [0.0], "moment_of_the_cell_muB": 0.0, "work_function_eV": 5.2}}, "free_atom's_unpaired_electrons": {"r²SCAN+rVV10": 3.0, "RPBE": 3.0, "PBEsol": 3.0}, "clean_slab_in_r²SCAN+rVV10": {"work_function_eV": 5.57}, "other_runs": "Those of the lone adatom, the clean slab and the other references are in this pair's record of two atoms, and each smaller cluster's in its own.", "notes_on_the_results": {"doubts": ["The program questioned the state or energy of the flat cluster in r²SCAN+rVV10 (unconfirmed_nonmagnetic_state)."]}, "run_times": ["search for a cluster's structures on the learned potential PET-MAD-S v1.6.0 (69 atoms): 614 s on 8 vCPUs (AMD EPYC).", "search for a cluster's structures on the learned potential PET-OMat-S v1.0.0 (69 atoms): 192 s on 8 vCPUs (Intel Xeon).", "r²SCAN+rVV10 points of a first look at a cluster (first steps chosen on PET-MAD-S v1.6.0, corrected to them), in the DFT code, 7 runs (69 atoms): 17 to 19 s each on one H100.", "r²SCAN+rVV10 points of a first look at a cluster (first steps chosen on PET-OMat-S v1.0.0, corrected to them), in the DFT code, 7 runs (69 atoms): 15 to 16 s each on one H100.", "r²SCAN+rVV10 points that relax a cluster (first steps chosen on PET-OMat-S v1.0.0, corrected to them), in the DFT code (69 atoms): 14 s on one H100.", "r²SCAN+rVV10 points that relax a cluster, with the search for lower states (first steps chosen on PET-OMat-S v1.0.0, corrected to them), in the DFT code, 2 runs (69 atoms): 48 to 76 s each on one H100.", "r²SCAN+rVV10 points that relax a cluster, with the search for lower states (first steps chosen on PET-MAD-S v1.6.0, corrected to them), in the DFT code, 2 runs (69 atoms): 49 to 78 s each on one H100.", "RPBE points that relax a cluster, with the search for lower states (first steps chosen on PET-OMat-S v1.0.0, corrected to them), in the DFT code (69 atoms): 24 s on one H100.", "PBEsol points that relax a cluster, with the search for lower states (first steps chosen on PET-OMat-S v1.0.0, corrected to them), in the DFT code (69 atoms): 25 s on one H100.", "r²SCAN+rVV10 single points of a cluster lifted off its slab, with the search for lower states, in the DFT code, 2 runs (5 atoms): 15 to 17 s each on one H100.", "RPBE points that relax a cluster, with the search for lower states (first steps chosen on PET-MAD-S v1.6.0, corrected to them), in the DFT code (69 atoms): 28 s on one H100.", "PBEsol points that relax a cluster, with the search for lower states (first steps chosen on PET-MAD-S v1.6.0, corrected to them), in the DFT code (69 atoms): 28 s on one H100."]}